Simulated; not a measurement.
{"material": "P4₂/mnm V₈N(100) on C2/m Ga₂O₃(100)", "family": "metals on semiconductors and insulators", "design": {"substrate": "Ga2O3", "film": "V8N", "fit": 1}, "method": "One abrupt interface between two stoichiometric slabs in vacuum, at 0 K, with the film strained to the substrate. Each crystal was relaxed beforehand in r²SCAN+rVV10 in VASP. The learned potential PET-MAD ranked its faces and endings, and with D3 chose the arrangement, and but for a ferromagnet set the film's thinning and inner displacements and each slab's far face, which DFT holds as they are. r²SCAN+rVV10 in our DFT code (PAW, 480 eV, dipole correction) relaxed up to 6 Å on each side of the interface, and the same atoms of each slab alone, for up to three pairs of endings. The values are those of the pair with the highest work of separation less what its two cuts cost in the potential. Band edges are those of the unstrained bulk crystals in HSE06, plus any spin–orbit shift from r²SCAN in VASP, lined up by the atoms' potentials in each slab's middle, and followed to the interface along any field there.", "check_against_measurements": {"summary": "The barriers were compared with published measurements on 249 pairs, whatever face was measured and with a pair's two barriers related by its measured gap, and were 0.45 eV off for electrons and 0.53 for holes (root mean square), with the largest misses on wide gaps. Their differences between two substrates under one metal beat predicting none, though for electrons only narrowly without the gaps of over 5 eV, but those between two metals on one substrate didn't: they were 0.44 eV off against 0.38, though 70% of those measured at 0.2 eV or more had the right sign. The works were compared with those of 62 pairs, mostly from liquid drops on ceramics or glass and then raised by 28% (the median by which the solid metals' calculated surface energies exceed their liquids' measured surface tensions), and were 0.76 J/m² too high on average, most of all on nitrides, SiC and diamond, and their differences were worse than predicting none (1.04 against 0.54 J/m²). The dipole is unchecked. Where two metals' barriers were calculated to differ by 0.65 eV or more, the measured difference was typically a third of that, so a ranking of metals is the calculation's, and may not hold in real contacts. The 25 electron barriers that were calculated at 0.6 eV or less, with 1.5 eV or more for holes, were 0.5 eV too low on average. About a fifth of the library was added after this comparison: most of its magnets, ordered alloys and semimetals, every crystal of over 24 atoms, and those with Pr, Nd or a noble gas. Eleven electron barriers with those metals, seven of them Cr's, were then 0.77 eV off, or 0.43 without Cr on BN, which was 2.2 eV too low. Three more were stopped unfinished.", "properties": {"electron barrier": {"bar": "missed, with an error in a change of substrate of 0.63 eV, against a bar of 0.40 and 1.31 for predicting no change", "least_change_taken_as_resolved": "0.65 eV"}, "hole barrier": {"bar": "missed, with an error in a change of substrate of 0.80 eV, against a bar of 0.40 and 1.71 for predicting no change", "least_change_taken_as_resolved": "0.8 eV"}}, "failed": {"a barrier's change between two metals on one substrate": "an error of 0.44 eV, against a bar of 0.40 and 0.38 for predicting no change", "work of separation": "an error in a change of 1.04 J/m², against a bar of 0.45 and 0.54 for predicting no change"}}, "warnings": ["Nothing tests whether the two crystals would react, or whether this interface could be grown. Other faces, endings or oxygen contents can give very different values."], "caution": "Some of these results are doubtful; see the notes after them.", "substrate": {"formula": "Ga2O3", "space_group": "C2/m", "lattice_lengths_A": [12.235, 3.04, 5.807], "face": "(100)", "cells_in_the_ending": 1, "outer_planes_before_relaxing": "GaO₂, Ga at 1.0 Å, O₂ at 2.1 Å", "hse06_gap_eV": 4.17, "spin_orbit_coupling_included": true, "bare_ionisation_energy_eV": 8.14, "bare_electron_affinity_eV": 3.97}, "film": {"formula": "V8N", "space_group": "P4_2/mnm", "lattice_lengths_A": [8.673, 8.673, 2.954], "face": "(100)", "cells_in_the_ending": 1, "outer_planes_before_relaxing": "V₂, V₂ at 0.4 Å, N at 1.4 Å, V₃ at 2.4 Å", "bare_work_function_eV": 4.78}, "fit": "2 cells of V₈N(100) on 3 of Ga₂O₃(100), with [001] along [010], in 53.0 Å² and 174 atoms; the film is strained by +2.9% and +0.4% in the plane and −1.7% along its normal", "values": {"electron_barrier_eV": 0.26, "hole_barrier_eV": 3.91, "work_of_separation_J_per_m2": 2.6, "shortest_distance_across_A": 1.85, "interface_dipole_eV": 0.55}, "standard_errors": {"electron_barrier_eV": 0.2, "hole_barrier_eV": 0.2}, "definitions": {"electron_barrier_eV": "The substrate's conduction edge less the Fermi level.", "hole_barrier_eV": "The Fermi level less the substrate's valence edge.", "work_of_separation_J_per_m2": "The energy to part the interface into two relaxed slabs, with the film still strained.", "shortest_distance_across_A": "The shortest distance between an atom of the substrate and one of the film.", "interface_dipole_eV": "How far joining raises the film's levels against the substrate's, from where a common vacuum level puts them.", "standard_errors": "Rough allowances for tied endings, a field in a slab or charge in r²SCAN's bands. They aren't statistical, and leave out the method's own error."}, "search": ["the learned potential PET-MAD, with D3's dispersion, relaxed 48 placings of 3 pairs of endings, and has a work of separation of 2.71 J/m² for this one", "Ga₂O₃ ends, before relaxing and in one cell of its face, in GaO₂, Ga at 1.0 Å, O₂ at 2.1 Å", "V₈N ends, before relaxing and in one cell of its face, in V₂, V₂ at 0.4 Å, N at 1.4 Å, V₃ at 2.4 Å"], "other_endings": ["in the same DFT with V₈N ending in V₂, V₂ at 2.0 Å, V₂ at 2.2 Å, which ranks 0.77 J/m² behind: electron barrier 0.32 eV, hole barrier 3.85 eV, dipole −0.34 eV and work of separation 2.13 J/m²", "in the same DFT with V₈N ending in V₂, N at 1.0 Å, V₃ at 2.0 Å, V at 2.4 Å, which ranks 0.88 J/m² behind: electron barrier −0.07 eV, hole barrier 4.23 eV, dipole +0.01 eV and work of separation 2.03 J/m²"], "bonding": "shortest distance across 1.85 Å (V–O, the film's atom first); contacts within 1.17 times their covalent radii and 0.7 Å of both atoms' shortest: V–O 20.8 per nm² at 1.85–2.45 Å, V–Ga 5.7 per nm² at 2.64–2.72 Å", "structure": {"cell_A": [[3.04, 0.0, 0.0], [0.0, 17.421, 0.0], [0.0, 0.0, 48.0]], "symbols": "O O Ga Ga O O Ga Ga O O O O Ga Ga O O Ga Ga O O O O Ga Ga O O Ga Ga O O O O Ga Ga O O Ga Ga O O O O Ga Ga O O Ga Ga O O O O Ga Ga O O Ga Ga O O O O Ga Ga O O Ga Ga O O O O Ga Ga O O Ga Ga O O O O Ga Ga O O Ga Ga O O O O Ga Ga O O Ga Ga O O O O Ga Ga O O Ga Ga O O O O Ga Ga O O Ga Ga O O V V V V N V V V V V V V V N V V V V V V V V N V V V V V V V V N V V V V V V V V N V V V V V V V V N V V V V", "substrate_atoms": 120, "positions_from_the_learned_potential_A": [[1.52, 1.22, 6.54], [1.52, 4.52, 6.56], [3.04, 5.78, 6.82], [1.52, 2.87, 7.42], [3.04, 2.85, 8.48], [3.04, 17.41, 8.71], [1.52, 5.77, 9.72], [3.04, 2.96, 10.43], [1.52, 4.15, 10.56], [1.52, 1.57, 10.63], [0.0, 2.75, 12.45], [3.04, 0.14, 12.54], [1.52, 1.35, 12.62], [0.0, 4.34, 13.43], [1.52, 4.3, 14.47], [1.52, 1.48, 14.55], [0.0, 1.44, 15.59], [1.52, 4.43, 16.4], [0.0, 5.64, 16.48], [0.0, 3.03, 16.57], [1.52, 4.21, 18.39], [1.52, 1.6, 18.48], [0.0, 2.81, 18.56], [1.52, 5.8, 19.37], [0.0, 5.76, 20.41], [0.0, 2.94, 20.49], [1.52, 2.9, 21.53], [3.04, 0.08, 22.34], [1.52, 1.29, 22.42], [1.52, 4.49, 22.51], [0.01, 5.7, 24.35], [0.0, 3.1, 24.34], [1.53, 4.31, 24.47], [2.95, 1.48, 25.13], [1.43, 1.38, 26.16], [1.64, 4.45, 26.39], [0.12, 4.14, 27.44], [1.24, 1.88, 28.01], [2.76, 3.76, 29.77], [2.79, 0.64, 28.25], [1.52, 7.03, 6.54], [1.52, 10.33, 6.56], [3.04, 11.58, 6.82], [1.52, 8.67, 7.42], [3.04, 8.66, 8.48], [3.04, 5.8, 8.71], [1.52, 11.58, 9.72], [3.04, 8.76, 10.43], [1.52, 9.96, 10.56], [1.52, 7.38, 10.63], [0.0, 8.56, 12.45], [3.04, 5.95, 12.54], [1.52, 7.16, 12.62], [0.0, 10.15, 13.43], [1.52, 10.11, 14.47], [1.52, 7.29, 14.55], [0.0, 7.25, 15.59], [1.52, 10.24, 16.4], [0.0, 11.45, 16.48], [0.0, 8.84, 16.57], [1.52, 10.01, 18.39], [1.52, 7.41, 18.48], [0.0, 8.62, 18.56], [1.52, 11.61, 19.37], [0.0, 11.56, 20.41], [0.0, 8.75, 20.49], [1.52, 8.71, 21.53], [3.04, 5.89, 22.34], [1.52, 7.1, 22.42], [1.52, 10.3, 22.51], [0.04, 11.48, 24.37], [0.01, 8.84, 24.47], [1.53, 10.04, 24.44], [2.99, 7.23, 25.38], [1.47, 7.28, 26.45], [1.59, 10.22, 26.36], [0.08, 10.08, 27.32], [1.45, 7.1, 28.37], [2.94, 8.58, 28.35], [3.0, 5.83, 28.36], [1.52, 12.83, 6.54], [1.52, 16.14, 6.56], [3.04, 17.39, 6.82], [1.52, 14.48, 7.42], [3.04, 14.47, 8.48], [3.04, 11.61, 8.71], [1.52, 17.38, 9.72], [3.04, 14.57, 10.43], [1.52, 15.77, 10.56], [1.52, 13.19, 10.63], [0.0, 14.36, 12.45], [3.04, 11.75, 12.54], [1.52, 12.97, 12.62], [0.0, 15.96, 13.43], [1.52, 15.91, 14.47], [1.52, 13.1, 14.55], [0.0, 13.06, 15.59], [1.52, 16.04, 16.4], [0.0, 17.26, 16.48], [0.0, 14.65, 16.57], [1.52, 15.82, 18.39], [1.52, 13.21, 18.48], [0.0, 14.42, 18.56], [1.52, 17.41, 19.37], [0.0, 17.37, 20.41], [0.0, 14.56, 20.49], [1.52, 14.51, 21.53], [3.04, 11.7, 22.34], [1.52, 12.91, 22.42], [1.52, 16.11, 22.51], [3.0, 17.22, 24.36], [3.02, 14.66, 24.56], [1.49, 15.86, 24.51], [0.07, 13.03, 25.39], [1.6, 13.02, 26.5], [1.38, 15.95, 26.63], [2.89, 16.29, 27.57], [1.67, 12.82, 28.42], [2.82, 15.74, 29.37], [0.22, 11.5, 28.5], [2.77, 3.39, 41.46], [1.26, 5.2, 41.07], [2.78, 7.24, 40.99], [1.25, 9.38, 40.84], [2.77, 10.59, 40.31], [1.25, 2.84, 39.24], [2.78, 5.06, 39.11], [1.26, 7.2, 39.02], [2.77, 9.26, 38.81], [1.26, 4.83, 37.2], [2.78, 2.85, 36.98], [1.26, 9.45, 36.85], [2.78, 7.18, 36.84], [1.26, 6.21, 35.88], [2.78, 5.24, 34.91], [1.26, 2.96, 34.88], [2.77, 9.65, 34.78], [1.25, 7.62, 34.61], [2.78, 3.18, 32.93], [1.27, 5.17, 32.67], [2.79, 7.37, 32.83], [1.24, 9.69, 32.55], [2.68, 10.49, 31.38], [1.26, 2.98, 30.73], [2.85, 5.5, 30.42], [1.31, 7.36, 31.09], [2.81, 8.94, 30.23], [2.77, 12.11, 41.46], [1.26, 13.91, 41.07], [2.78, 15.95, 40.99], [1.25, 0.67, 40.84], [2.77, 1.88, 40.31], [1.25, 11.55, 39.24], [2.78, 13.77, 39.11], [1.26, 15.91, 39.02], [2.77, 0.55, 38.81], [1.26, 13.54, 37.2], [2.78, 11.56, 36.98], [1.26, 0.74, 36.85], [2.78, 15.89, 36.84], [1.26, 14.92, 35.88], [2.78, 13.96, 34.89], [1.25, 11.71, 34.84], [2.78, 0.87, 34.8], [1.26, 16.3, 34.56], [2.75, 11.92, 32.82], [1.25, 13.96, 32.65], [2.79, 16.07, 32.68], [1.27, 0.89, 32.57], [2.78, 1.8, 31.54], [1.09, 11.68, 30.77], [2.76, 13.95, 30.54], [1.29, 16.02, 30.68], [2.79, 0.45, 30.23]], "relaxed_positions_A": [[1.52, 1.22, 6.54], [1.52, 4.52, 6.56], [3.04, 5.78, 6.82], [1.52, 2.87, 7.42], [3.04, 2.85, 8.48], [3.04, 17.41, 8.71], [1.52, 5.77, 9.72], [3.04, 2.96, 10.43], [1.52, 4.15, 10.56], [1.52, 1.57, 10.63], [0.0, 2.75, 12.45], [3.04, 0.14, 12.54], [1.52, 1.35, 12.62], [0.0, 4.34, 13.43], [1.52, 4.3, 14.47], [1.52, 1.48, 14.55], [0.0, 1.44, 15.59], [1.52, 4.43, 16.4], [0.0, 5.64, 16.48], [0.0, 3.03, 16.57], [1.52, 4.21, 18.39], [1.52, 1.6, 18.48], [0.0, 2.81, 18.56], [1.52, 5.8, 19.37], [0.0, 5.76, 20.41], [0.0, 2.94, 20.49], [1.52, 2.9, 21.53], [3.04, 0.08, 22.34], [1.52, 1.29, 22.42], [1.52, 4.49, 22.51], [0.0, 5.7, 24.33], [-0.01, 3.09, 24.31], [1.52, 4.3, 24.48], [2.97, 1.49, 25.16], [1.45, 1.39, 26.17], [1.58, 4.46, 26.36], [0.06, 4.12, 27.44], [1.27, 1.92, 28.06], [2.78, 3.74, 29.75], [2.84, 0.6, 28.24], [1.52, 7.03, 6.54], [1.52, 10.33, 6.56], [3.04, 11.58, 6.82], [1.52, 8.67, 7.42], [3.04, 8.66, 8.48], [3.04, 5.8, 8.71], [1.52, 11.58, 9.72], [3.04, 8.76, 10.43], [1.52, 9.96, 10.56], [1.52, 7.38, 10.63], [0.0, 8.56, 12.45], [3.04, 5.95, 12.54], [1.52, 7.16, 12.62], [0.0, 10.15, 13.43], [1.52, 10.11, 14.47], [1.52, 7.29, 14.55], [0.0, 7.25, 15.59], [1.52, 10.24, 16.4], [0.0, 11.45, 16.48], [0.0, 8.84, 16.57], [1.52, 10.01, 18.39], [1.52, 7.41, 18.48], [0.0, 8.62, 18.56], [1.52, 11.61, 19.37], [0.0, 11.56, 20.41], [0.0, 8.75, 20.49], [1.52, 8.71, 21.53], [3.04, 5.89, 22.34], [1.52, 7.1, 22.42], [1.52, 10.3, 22.51], [0.03, 11.48, 24.34], [0.01, 8.83, 24.44], [1.54, 10.03, 24.45], [3.0, 7.23, 25.4], [1.48, 7.28, 26.45], [1.6, 10.22, 26.35], [0.09, 10.1, 27.33], [1.47, 7.08, 28.43], [2.94, 8.6, 28.35], [3.01, 5.82, 28.35], [1.52, 12.83, 6.54], [1.52, 16.14, 6.56], [3.04, 17.39, 6.82], [1.52, 14.48, 7.42], [3.04, 14.47, 8.48], [3.04, 11.61, 8.71], [1.52, 17.38, 9.72], [3.04, 14.57, 10.43], [1.52, 15.77, 10.56], [1.52, 13.19, 10.63], [0.0, 14.36, 12.45], [3.04, 11.75, 12.54], [1.52, 12.97, 12.62], [0.0, 15.96, 13.43], [1.52, 15.91, 14.47], [1.52, 13.1, 14.55], [0.0, 13.06, 15.59], [1.52, 16.04, 16.4], [0.0, 17.26, 16.48], [0.0, 14.65, 16.57], [1.52, 15.82, 18.39], [1.52, 13.21, 18.48], [0.0, 14.42, 18.56], [1.52, 17.41, 19.37], [0.0, 17.37, 20.41], [0.0, 14.56, 20.49], [1.52, 14.51, 21.53], [3.04, 11.7, 22.34], [1.52, 12.91, 22.42], [1.52, 16.11, 22.51], [3.01, 17.23, 24.34], [3.03, 14.66, 24.53], [1.49, 15.87, 24.54], [0.07, 13.03, 25.38], [1.59, 13.02, 26.46], [1.4, 15.94, 26.6], [2.91, 16.27, 27.56], [1.67, 12.85, 28.41], [2.84, 15.74, 29.38], [0.22, 11.53, 28.5], [2.77, 3.38, 41.5], [1.26, 5.19, 41.11], [2.78, 7.23, 41.03], [1.25, 9.37, 40.89], [2.77, 10.58, 40.35], [1.25, 2.83, 39.28], [2.78, 5.05, 39.16], [1.26, 7.19, 39.06], [2.78, 9.25, 38.86], [1.26, 4.82, 37.24], [2.78, 2.84, 37.02], [1.26, 9.44, 36.89], [2.78, 7.17, 36.88], [1.26, 6.2, 35.92], [2.78, 5.21, 34.98], [1.27, 2.95, 34.94], [2.76, 9.62, 34.84], [1.25, 7.59, 34.63], [2.81, 3.2, 32.97], [1.28, 5.15, 32.71], [2.79, 7.34, 32.84], [1.23, 9.67, 32.61], [2.69, 10.49, 31.47], [1.29, 2.98, 30.78], [2.84, 5.44, 30.46], [1.3, 7.36, 31.1], [2.79, 8.98, 30.25], [2.77, 12.1, 41.5], [1.26, 13.9, 41.11], [2.78, 15.94, 41.03], [1.25, 0.66, 40.89], [2.77, 1.87, 40.35], [1.25, 11.54, 39.28], [2.78, 13.76, 39.16], [1.26, 15.9, 39.06], [2.78, 0.54, 38.86], [1.26, 13.53, 37.24], [2.78, 11.55, 37.02], [1.26, 0.73, 36.89], [2.78, 15.88, 36.88], [1.26, 14.91, 35.92], [2.78, 13.95, 34.94], [1.24, 11.68, 34.89], [2.79, 0.86, 34.84], [1.27, 16.28, 34.59], [2.74, 11.94, 32.88], [1.26, 13.94, 32.68], [2.8, 16.04, 32.68], [1.29, 0.9, 32.57], [2.81, 1.82, 31.56], [1.1, 11.65, 30.78], [2.79, 13.92, 30.54], [1.29, 16.0, 30.7], [2.82, 0.48, 30.21]], "largest_force_eV_per_A": 0.016}, "notes_on_the_results": {"known_limit": "The crystals have begun to react or mix, which the values include, where atoms have lost at least half of their shortest bonds to their own crystal and are bonded to the other: 2 O of Ga₂O₃ (from Ga to V). Against measurements of liquid metals on crystals with a gap, this method's works of separation did worse than predicting no change. They are those of ideal, clean faces, and can be many times the measured ones, above all on diamond, SiC and nitrides. Where a line on other endings gives only their values, their warnings weren't printed. Such an ending may have a field, charge in its bands, next to no gap or rearranged atoms, as about half of those in a test of junctions did. Our DFT code often warns that a k-mesh, which is shifted off Γ, lacks the crystal's symmetry. For 107 bulk crystals with that warning, the HSE06 gaps were within 0.1 eV of VASP's. Its effect on the slabs is untested.", "warnings": ["The Fermi level has reached r²SCAN's own conduction band, whose carriers hold it back, so the barriers are less sure. The edges are read just behind the relaxed atoms.", "The interface has rearranged, moving an atom of O in Ga₂O₃ by 1.7 Å. The work includes that, and another search could end elsewhere."]}, "run_times": ["structure search with the learned potential PET-MAD and D3 (174 atoms): 477 s on 16 vCPUs (AMD EPYC).", "r²SCAN+rVV10 potentials and edges of a bulk crystal in our DFT code (10 atoms): 6 s on 16 vCPUs (AMD EPYC).", "HSE06 band edges of a bulk crystal in our DFT code (10 atoms): 10 s on 16 vCPUs (AMD EPYC).", "r²SCAN+rVV10 relaxation of a slab in our DFT code, 7 runs (54 to 174 atoms): 81 to 3,039 s each on 16 vCPUs (AMD EPYC, Intel Xeon).", "r²SCAN+rVV10 single point of a slab in our DFT code, 3 runs (174 atoms): 227 to 422 s each on 60 vCPUs (AMD EPYC).", "r²SCAN+rVV10 single point of a slab in our DFT code, 4 runs (54 to 120 atoms): 72 to 156 s each on 16 vCPUs (AMD EPYC, Intel Xeon)."]}